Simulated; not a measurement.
{"material": "P3₁21 GeO₂(10-10) on Pmc2₁ ScAlN₂(100) [wurtzite (11-20)]", "family": "junctions of semiconductors and insulators", "design": {"substrate": "ScAlN2", "film": "GeO2 P3_121", "fit": 1}, "method": "One abrupt interface between two stoichiometric slabs in vacuum, at 0 K, with the film strained to the substrate. Indices are on the axes of each space group's standard setting. Each crystal was relaxed beforehand in r²SCAN+rVV10 in VASP. The learned potential PET-MAD ranked its faces and endings, and with D3 chose the arrangement, and but for magnetic metals and some other magnets set the film's thinning and inner displacements and each slab's far face, which DFT holds as they are. r²SCAN+rVV10 in our DFT code (PAW, 480 eV, dipole correction) relaxed up to 6 Å on each side of the interface, and the same atoms of each slab alone, for up to three pairs of endings. The values are those of the pair with the highest work of separation less the cost of its two cuts, which is the potential's less what the bare slabs gain in DFT. Band edges are those of the unstrained bulk crystals in HSE06, plus any spin–orbit shift from r²SCAN in VASP, lined up by the atoms' potentials in each slab's middle, and followed to the interface along any field there.", "check_against_measurements": {"summary": "The valence offsets were compared with published measurements on 103 pairs, whatever face was measured, and the conduction offsets on 40, many of them derived from measured gaps. They were 0.91 and 0.93 eV off (root mean square). Half of the valence offsets were within 0.38 eV, but 19 missed by over 1 eV, and the worst by 3.9 eV. Sorted afterwards, those with a face that is said to be made neutral by a partly filled plane, or with a warning of a field, did no better than predicting no change, and those with a gap of over 6 eV were about 1.2 eV off. The work and the dipole are unchecked. About a fifth of the library was added after this comparison: most of its magnets, ordered alloys and semimetals, every crystal of over 24 atoms, and those with Pr, Nd or a noble gas.", "properties": {"valence offset": {"bar": "missed, with a mean error in a change of 0.92 eV, against a bar of 0.35 and 1.76 for predicting no change", "least_change_taken_as_resolved": "0.95 eV"}, "conduction offset": {"bar": "missed, with a mean error in a change of 0.70 eV, against a bar of 0.35 and 1.42 for predicting no change", "least_change_taken_as_resolved": "0.95 eV"}}}, "warnings": ["Under this face, ScAlN₂'s ordered cell has planes with unlike shares of Sc and Al, where a random alloy's are alike. So its bare levels and the values belong to this ordering and ending, and needn't be the alloy's.", "ScAlN₂ is a small ordered cell, which stands for a crystal whose mixed atoms are usually disordered. Its gap and band edges may differ from a random one's by a few tenths of an eV.", "Nothing tests how far the two crystals would react in time, or whether this interface could be grown. Other faces, endings or oxygen contents can give very different values."], "caution": "Some of these results are doubtful; see the notes after them.", "substrate": {"formula": "ScAlN2", "space_group": "Pmc2_1", "lattice_lengths_A": [3.322, 5.916, 4.934], "face": "(100)", "cells_in_the_ending": 1, "outer_planes_before_relaxing": "Al₂N₂, Sc₂N₂ at 1.7 Å", "on_the_relaxed_bare_face": "each element's outermost atom lies at a depth of 0.0 Å for N, 0.3 Å for Al and 1.6 Å for Sc", "hse06_gap_eV": 4.21, "r2scan_rvv10_gap_without_spin_orbit_coupling_eV": 3.37, "spin_orbit_coupling_included": false, "bare_ionisation_energy_eV": 6.84, "bare_electron_affinity_eV": 2.63}, "film": {"formula": "GeO2", "space_group": "P3_121", "lattice_lengths_A": [4.927, 4.927, 5.651], "face": "(10-10)", "cells_in_the_ending": 1, "outer_planes_before_relaxing": "O, GeO at 0.5 Å, GeO at 1.2 Å, O at 1.6 Å", "on_the_relaxed_bare_face": "each element's outermost atom lies at a depth of 0.0 Å for O and 1.1 Å for Ge", "note": "The lattice lengths are the unstrained crystal's, and the bare levels the strained film's.", "hse06_gap_eV": 5.43, "r2scan_rvv10_gap_without_spin_orbit_coupling_eV": 4.14, "spin_orbit_coupling_included": true, "bare_ionisation_energy_eV": 9.78, "bare_electron_affinity_eV": 4.35}, "fit": "1 cell of GeO₂(10-10) on 1 of ScAlN₂(100), with [1-210] along [001], in 29.2 Å² and 93 atoms; the film is strained by +4.7% and +0.1% in the plane and −1.4% along its normal", "values": {"valence_offset_eV": -2.07, "conduction_offset_eV": -0.84, "work_of_separation_J_per_m2": 3.25, "shortest_distance_across_A": 1.78, "interface_dipole_eV": 0.88, "alignment": "staggered (type II), with the lower conduction edge in GeO₂ and the higher valence edge in ScAlN₂"}, "standard_errors": {}, "definitions": {"valence_offset_eV": "The film's valence edge less the substrate's.", "conduction_offset_eV": "The film's conduction edge less the substrate's.", "work_of_separation_J_per_m2": "The energy to part the interface into two relaxed slabs, with the film still strained.", "shortest_distance_across_A": "The shortest distance between an atom of the substrate and one of the film.", "interface_dipole_eV": "How far joining raises the film's levels against the substrate's, from where a common vacuum level puts them."}, "search": ["the learned potential PET-MAD, with D3's dispersion, relaxed 64 placings of 4 pairs of endings, and has a work of separation of 3.11 J/m² for this one", "ScAlN₂ ends, before relaxing and in one cell of its face, in Al₂N₂, Sc₂N₂ at 1.7 Å", "GeO₂ ends, before relaxing and in one cell of its face, in O, GeO at 0.5 Å, GeO at 1.2 Å, O at 1.6 Å", "ScAlN₂'s indices are on its ordered cell's axes, and its (100) is the (11-20) face of its parent wurtzite", "GeO₂ is chiral, and the search may have laid it in either hand"], "other_endings": ["in the same DFT with ScAlN₂ ending in Sc₂N₂, Al₂N₂ at 1.7 Å, which ranks 0.48 J/m² behind: valence offset −3.59 eV, conduction offset −2.37 eV, dipole +2.26 eV and work of separation 2.77 J/m², with a bare ionisation energy of 3.92 eV for ScAlN₂ and Ge–N nearest across (its joined cell's furthest atom, of O, moved 2.54 Å; less sure, for a rearranged joined cell and a rearranged bare slab)", "in the same DFT with ScAlN₂ ending in Sc₂N₂, Al₂N₂ at 1.7 Å and GeO₂ ending in O, Ge at 0.4 Å, O at 0.7 Å, O at 1.7 Å, which ranks 1.24 J/m² behind: valence offset −3.79 eV, conduction offset −2.57 eV, dipole +1.86 eV and work of separation 2.01 J/m², with a bare ionisation energy of 3.92 eV for ScAlN₂, a bare ionisation energy of 9.58 eV for GeO₂ and Ge–N nearest across (its joined cell's furthest atom, of N, moved 0.85 Å; less sure, for states deep in a bare slab's gap and a rearranged bare slab)"], "bonding": "shortest distance across 1.78 Å (O–Al, the film's atom first); contacts within 1.17 times their covalent radii and 0.7 Å of both atoms' shortest: O–Al 6.9 per nm² at 1.78–1.87 Å, Ge–N 6.9 per nm² at 1.84–2.09 Å, O–Sc 3.4 per nm² at 2.33 Å", "structure": {"cell_A": [[4.934, 0.0, 0.0], [0.0, 5.916, 0.0], [0.0, 0.0, 51.84]], "symbols": "Sc Sc N N Al Al N N Sc Sc N N Al Al N N Sc Sc N N Al Al N N Sc Sc N N Al Al N N Sc Sc N N Al Al N N Sc Sc N N Al Al N N O Ge O O O Ge Ge O O O Ge O O O Ge Ge O O O Ge O O O Ge Ge O O O Ge O O O Ge Ge O O O Ge O O O Ge Ge O O", "substrate_atoms": 48, "positions_from_the_learned_potential_A": [[4.9, 4.91, 6.54], [2.43, 1.01, 6.54], [2.08, 4.94, 6.68], [4.54, 0.98, 6.68], [2.52, 3.93, 8.22], [0.05, 1.99, 8.22], [4.42, 3.79, 8.18], [1.95, 2.12, 8.18], [4.92, 4.88, 9.88], [2.45, 1.04, 9.88], [2.15, 4.83, 9.91], [4.62, 1.09, 9.91], [2.56, 3.9, 11.55], [0.09, 2.01, 11.55], [4.44, 3.78, 11.55], [1.97, 2.13, 11.55], [4.93, 4.88, 13.21], [2.46, 1.04, 13.21], [2.16, 4.83, 13.21], [4.63, 1.09, 13.21], [2.56, 3.9, 14.87], [0.09, 2.01, 14.87], [4.44, 3.78, 14.87], [1.97, 2.13, 14.87], [4.93, 4.88, 16.53], [2.46, 1.04, 16.53], [2.16, 4.83, 16.53], [4.63, 1.09, 16.53], [2.56, 3.9, 18.19], [0.09, 2.01, 18.19], [4.44, 3.78, 18.19], [1.97, 2.13, 18.19], [4.93, 4.88, 19.85], [2.46, 1.04, 19.85], [2.16, 4.83, 19.85], [4.63, 1.09, 19.85], [2.54, 3.88, 21.51], [0.1, 2.02, 21.47], [4.43, 3.81, 21.55], [1.98, 2.1, 21.52], [4.86, 4.88, 23.24], [2.42, 0.97, 23.25], [2.11, 4.76, 23.17], [4.59, 1.02, 22.98], [2.45, 3.72, 24.71], [4.91, 1.83, 24.65], [4.3, 3.62, 24.97], [1.75, 2.07, 24.82], [2.86, 3.46, 45.3], [2.24, 2.05, 44.42], [2.39, 0.53, 45.28], [0.57, 2.5, 44.09], [4.6, 5.24, 43.99], [2.94, 5.01, 44.43], [0.49, 3.97, 43.11], [2.08, 4.66, 42.92], [2.92, 1.69, 42.86], [4.76, 3.51, 41.57], [3.73, 2.09, 41.38], [4.61, 0.63, 41.04], [2.61, 2.59, 40.12], [1.94, 5.41, 39.77], [0.3, 0.06, 39.51], [2.77, 4.02, 39.11], [4.41, 4.58, 38.85], [0.15, 1.48, 38.5], [2.16, 3.46, 37.56], [1.19, 2.04, 37.21], [2.16, 0.62, 36.85], [0.14, 2.59, 35.92], [4.4, 5.41, 35.57], [2.77, 0.06, 35.31], [0.3, 4.02, 34.9], [1.94, 4.58, 34.64], [2.61, 1.48, 34.29], [4.63, 3.46, 33.36], [3.65, 2.04, 33.0], [4.63, 0.62, 32.64], [2.61, 2.59, 31.71], [1.94, 5.41, 31.36], [0.3, 0.06, 31.1], [2.77, 4.02, 30.72], [4.41, 4.55, 30.5], [0.2, 1.43, 30.01], [2.09, 3.54, 29.17], [1.21, 2.09, 28.77], [2.3, 0.85, 28.2], [0.19, 2.51, 27.42], [4.25, 5.1, 27.64], [2.99, 0.11, 26.82], [0.14, 4.03, 26.55], [1.81, 4.74, 26.16], [3.92, 0.55, 25.43]], "relaxed_positions_A": [[4.9, 4.91, 6.54], [2.43, 1.01, 6.54], [2.08, 4.94, 6.68], [4.54, 0.98, 6.68], [2.52, 3.93, 8.22], [0.05, 1.99, 8.22], [4.42, 3.79, 8.18], [1.95, 2.12, 8.18], [4.92, 4.88, 9.88], [2.45, 1.04, 9.88], [2.15, 4.83, 9.91], [4.62, 1.09, 9.91], [2.56, 3.9, 11.55], [0.09, 2.01, 11.55], [4.44, 3.78, 11.55], [1.97, 2.13, 11.55], [4.93, 4.88, 13.21], [2.46, 1.04, 13.21], [2.16, 4.83, 13.21], [4.63, 1.09, 13.21], [2.56, 3.9, 14.87], [0.09, 2.01, 14.87], [4.44, 3.78, 14.87], [1.97, 2.13, 14.87], [4.93, 4.88, 16.53], [2.46, 1.04, 16.53], [2.16, 4.83, 16.53], [4.63, 1.09, 16.53], [2.56, 3.9, 18.19], [0.09, 2.01, 18.19], [4.44, 3.78, 18.19], [1.97, 2.13, 18.19], [4.93, 4.88, 19.85], [2.46, 1.04, 19.85], [2.16, 4.83, 19.85], [4.63, 1.09, 19.85], [2.55, 3.85, 21.5], [0.12, 2.02, 21.44], [4.44, 3.81, 21.55], [2.01, 2.07, 21.56], [4.81, 4.85, 23.28], [2.44, 0.88, 23.26], [2.06, 4.67, 23.19], [4.66, 1.02, 22.93], [2.34, 3.64, 24.78], [4.87, 1.77, 24.65], [4.2, 3.52, 24.93], [1.72, 1.85, 25.11], [2.75, 3.54, 45.18], [2.12, 2.13, 44.3], [2.28, 0.61, 45.16], [0.46, 2.58, 43.97], [4.49, 5.32, 43.87], [2.82, 5.09, 44.31], [0.37, 4.05, 42.99], [1.97, 4.74, 42.8], [2.8, 1.77, 42.74], [4.65, 3.59, 41.45], [3.61, 2.17, 41.26], [4.49, 0.71, 40.92], [2.5, 2.67, 40.0], [1.82, 5.49, 39.65], [0.19, 0.14, 39.4], [2.65, 4.1, 38.99], [4.29, 4.66, 38.73], [0.03, 1.56, 38.38], [2.04, 3.54, 37.44], [1.07, 2.12, 37.09], [2.05, 0.7, 36.73], [0.03, 2.67, 35.8], [4.29, 5.49, 35.45], [2.65, 0.14, 35.19], [0.19, 4.1, 34.78], [1.82, 4.66, 34.53], [2.5, 1.56, 34.17], [4.51, 3.54, 33.24], [3.54, 2.12, 32.88], [4.51, 0.7, 32.52], [2.5, 2.67, 31.59], [1.82, 5.49, 31.24], [0.19, 0.14, 30.98], [2.65, 4.1, 30.58], [4.3, 4.64, 30.36], [0.04, 1.56, 29.97], [1.98, 3.6, 29.05], [0.98, 2.22, 28.67], [1.92, 0.93, 27.99], [-0.14, 2.77, 27.46], [3.88, 5.43, 27.39], [2.57, 0.47, 26.43], [-0.16, 4.25, 26.52], [1.56, 4.81, 26.02], [3.8, 0.41, 25.1]], "largest_force_eV_per_A": 0.058}, "notes_on_the_results": {"warnings": ["The joined cell has rearranged, moving an atom of O in GeO₂ by 1.9 Å, and another search could end elsewhere.", "Alone, the slab of GeO₂ has rearranged, moving an atom of O by 1.7 Å. Its bare levels are that slab's, and the work is measured against it."]}, "run_times": ["structure search with the learned potential PET-MAD and D3 (93 atoms): 442 s on 16 vCPUs (AMD EPYC).", "r²SCAN+rVV10 potentials and edges of a bulk crystal in our DFT code, 2 runs (8 to 9 atoms): 4 s each on 16 vCPUs (AMD EPYC).", "HSE06 band edges of a bulk crystal in our DFT code, 2 runs (8 to 9 atoms): 5 to 9 s each on 16 vCPUs (AMD EPYC).", "r²SCAN+rVV10 relaxation of a slab in our DFT code, 7 runs (45 to 93 atoms): 36 to 284 s each on 16 vCPUs (AMD EPYC).", "r²SCAN+rVV10 single point of a slab in our DFT code, 7 runs (45 to 93 atoms): 12 to 64 s each on 16 vCPUs (AMD EPYC, Intel Xeon)."]}